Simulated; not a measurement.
{"series": "Adsorption of compounds of Mo on hydroxylated anatase TiO₂(001), with 4.7 terminal OH per nm², beyond DFT", "what_changes": "the ligands", "about": "These values are gathered from the members' own records, and the series may have further members that aren't given here. A pair of members is compared in the methods that have both. The methods disagree on it if two put it in opposite orders, each by more than any stated margin, and it's otherwise too close to tell if one is within that margin. Signs are counted likewise. A percentage is null where the mean size is within the margin. Agreement between methods doesn't show that they're right.", "quantities": [{"quantity": "adsorption energy, in eV", "methods_and_checks": ["Plane-wave PAW DFT, with one adsorbate in a periodic slab's cell. A learned potential proposed the poses, r²SCAN+rVV10 relaxed the best, and the other functionals took its lowest structure, which they relaxed again on metals and left as it was elsewhere, so another form may be lower in them. Each value is for the lowest structure found in which the adsorbate stays whole, counted from the clean slab and the free adsorbate, and is negative for binding. A member that reacted in every start, or in effect in its lowest structure, is missing. Reactions weren't searched for and no barrier was calculated, so a member with no remark on a lower product may be only metastable too. Members can also differ in their cell, as each one's coverage shows, and unlike surfaces in their slab's thickness and in how fully they're ended. The methods beyond DFT are single points on r²SCAN+rVV10's structures. The RPA takes the whole slab and PBEsol's orbitals, and rSE adds renormalised single excitations. A CCSD(T)-corrected value is RPA+rSE's on the slab, or failing that r²SCAN+rVV10's, plus CCSD(T)'s difference from it on a capped cluster."], "members": [{"member": "MoO2Cl2", "note": "0.8 per nm²; Mo bonded to the surface's O at 1.93 Å; in r²SCAN+rVV10 its class is unchecked against measurements; its own record has a doubt; in RPA+rSE its class is unchecked against measurements", "RPA+rSE": -1.79, "RPA": -1.11, "r²SCAN+rVV10": -1.28, "rev-vdW-DF2": -0.88, "RPBE-D3": -0.74, "HSE06-D3": -1.35, "ωB97M-V": -1.23}, {"member": "MoOCl4", "note": "0.8 per nm²; Mo bonded to the surface's O at 2.35 Å, hydrogen-bonded; in r²SCAN+rVV10 its class is unchecked against measurements; in RPA+rSE its class is unchecked against measurements", "RPA+rSE": -1.25, "RPA": -1.04, "r²SCAN+rVV10": -1.14, "rev-vdW-DF2": -0.9, "RPBE-D3": -1.03, "HSE06-D3": -1.31, "ωB97M-V": -1.21}, {"member": "MoF6", "note": "0.8 per nm²; Mo bonded to the surface's O at 1.87 Å, hydrogen-bonded; the search also met a lower product of a reaction, at -2.22 eV in r²SCAN+rVV10; in r²SCAN+rVV10 its class is unchecked against measurements; in RPA+rSE its class is unchecked against measurements", "RPA+rSE": -1.44, "RPA": -1.17, "r²SCAN+rVV10": -1.32, "rev-vdW-DF2": -0.78, "RPBE-D3": -0.44, "HSE06-D3": -1.12, "ωB97M-V": -1.29}, {"member": "Mo(CO)6", "note": "0.8 per nm²; hydrogen-bonded; in r²SCAN+rVV10 its class is unchecked against measurements; in RPA+rSE its class is unchecked against measurements", "RPA+rSE": -0.6, "RPA": -0.49, "r²SCAN+rVV10": -0.58, "rev-vdW-DF2": -0.43, "RPBE-D3": -0.57, "HSE06-D3": -0.74, "ωB97M-V": -0.61}], "agreement": {"margin": 0.05, "all methods": {"on_each_member's_sign": {"agree": 4, "disagree": 0}, "on_each_pair's_order": {"agree": 2, "disagree": 4}}, "RPA against RPA+rSE": {"on_each_member's_sign": {"agree": 4, "disagree": 0}, "on_each_pair's_order": {"agree": 5, "disagree": 1}, "mean_difference": 0.318, "mean_absolute_difference_as_percent_of_the_mean_size": 25.0, "mean_absolute_difference_in_changes_between_members_as_percent_of_their_mean_size": 47.1}, "r²SCAN+rVV10 against RPA+rSE": {"on_each_member's_sign": {"agree": 4, "disagree": 0}, "on_each_pair's_order": {"agree": 5, "disagree": 0, "too_close_to_tell": 1}, "mean_difference": 0.19, "mean_absolute_difference_as_percent_of_the_mean_size": 15.0, "mean_absolute_difference_in_changes_between_members_as_percent_of_their_mean_size": 39.4}, "rev-vdW-DF2 against RPA+rSE": {"on_each_member's_sign": {"agree": 4, "disagree": 0}, "on_each_pair's_order": {"agree": 4, "disagree": 1, "too_close_to_tell": 1}, "mean_difference": 0.522, "mean_absolute_difference_as_percent_of_the_mean_size": 41.1, "mean_absolute_difference_in_changes_between_members_as_percent_of_their_mean_size": 67.3}, "RPBE-D3 against RPA+rSE": {"on_each_member's_sign": {"agree": 4, "disagree": 0}, "on_each_pair's_order": {"agree": 3, "disagree": 3}, "mean_difference": 0.575, "mean_absolute_difference_as_percent_of_the_mean_size": 45.3, "mean_absolute_difference_in_changes_between_members_as_percent_of_their_mean_size": 102.1}, "HSE06-D3 against RPA+rSE": {"on_each_member's_sign": {"agree": 4, "disagree": 0}, "on_each_pair's_order": {"agree": 4, "disagree": 1, "too_close_to_tell": 1}, "mean_difference": 0.14, "mean_absolute_difference_as_percent_of_the_mean_size": 18.9, "mean_absolute_difference_in_changes_between_members_as_percent_of_their_mean_size": 56.4}, "ωB97M-V against RPA+rSE": {"on_each_member's_sign": {"agree": 4, "disagree": 0}, "on_each_pair's_order": {"agree": 4, "disagree": 1, "too_close_to_tell": 1}, "mean_difference": 0.185, "mean_absolute_difference_as_percent_of_the_mean_size": 15.0, "mean_absolute_difference_in_changes_between_members_as_percent_of_their_mean_size": 48.4}}}]}